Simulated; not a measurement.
{"material": "Fd-3m NdMg₂(110) on Fd-3m ZnGa₂O₄(110)", "family": "metals on semiconductors and insulators", "design": {"substrate": "ZnGa2O4", "film": "NdMg2", "fit": 1}, "method": "One abrupt interface between two stoichiometric slabs in vacuum, at 0 K, with the film strained to the substrate. Indices are on the axes of each space group's standard setting. Each crystal was relaxed beforehand in r²SCAN+rVV10 in VASP. The learned potential PET-MAD ranked its faces and endings, and with D3 chose the arrangement, and but for magnetic metals and some other magnets set the film's thinning and inner displacements and each slab's far face, which DFT holds as they are. r²SCAN+rVV10 in our DFT code (PAW, 480 eV, dipole correction) relaxed up to 6 Å on each side of the interface, and the same atoms of each slab alone, for up to three pairs of endings. The values are those of the pair with the highest work of separation less the cost of its two cuts, which is the potential's less what the bare slabs gain in DFT. Band edges are those of the unstrained bulk crystals in HSE06, plus any spin–orbit shift from r²SCAN in VASP, lined up by the atoms' potentials in each slab's middle, and followed to the interface along any field there.", "check_against_measurements": {"summary": "The barriers were compared with published measurements on 249 pairs, whatever face was measured and with a pair's two barriers related by its measured gap, and were 0.45 eV off for electrons and 0.53 for holes (root mean square), with the largest misses on wide gaps. Their differences between two substrates under one metal beat predicting none, though for electrons only narrowly without the gaps of over 5 eV, but those between two metals on one substrate didn't: they were 0.44 eV off against 0.38, though 70% of those measured at 0.2 eV or more had the right sign. The works were compared with those of 62 pairs, mostly from liquid drops on ceramics or glass and then raised by 28% (the median by which the solid metals' calculated surface energies exceed their liquids' measured surface tensions), and were 0.76 J/m² too high on average, most of all on nitrides, SiC and diamond, and their differences were worse than predicting none (1.04 against 0.54 J/m²). The dipole is unchecked. Where two metals' barriers were calculated to differ by 0.65 eV or more, the measured difference was typically a third of that, so a ranking of metals is the calculation's, and may not hold in real contacts. The 25 electron barriers that were calculated at 0.6 eV or less, with 1.5 eV or more for holes, were 0.5 eV too low on average. About a fifth of the library was added after this comparison: most of its magnets, ordered alloys and semimetals, every crystal of over 24 atoms, and those with Pr, Nd or a noble gas. Eleven electron barriers with those metals, seven of them Cr's, were then 0.77 eV off, or 0.43 without Cr on BN, which was 2.2 eV too low. Three more were stopped unfinished.", "properties": {"electron barrier": {"bar": "missed, with an error in a change of substrate of 0.63 eV, against a bar of 0.40 and 1.31 for predicting no change", "least_change_taken_as_resolved": "0.65 eV"}, "hole barrier": {"bar": "missed, with an error in a change of substrate of 0.80 eV, against a bar of 0.40 and 1.71 for predicting no change", "least_change_taken_as_resolved": "0.8 eV"}}, "failed": {"a barrier's change between two metals on one substrate": "an error of 0.44 eV, against a bar of 0.40 and 0.38 for predicting no change", "work of separation": "an error in a change of 1.04 J/m², against a bar of 0.45 and 0.54 for predicting no change"}}, "warnings": ["The 4f electrons of Nd are held in the core, as for a trivalent atom, by pslibrary's PAW files with an added f projector that was set by agreement with VASP.", "Nothing tests whether the two crystals would react, or whether this interface could be grown. Other faces, endings or oxygen contents can give very different values."], "caution": "Some of these results are doubtful; see the notes after them.", "substrate": {"formula": "ZnGa2O4", "space_group": "Fd-3m", "lattice_lengths_A": [8.322, 8.322, 8.322], "face": "(110)", "cells_in_the_ending": 1, "outer_planes_before_relaxing": "GaO₂, Zn₂Ga₂O₄ at 1.6 Å, Ga₂O₄ at 3.1 Å", "hse06_gap_eV": 4.42, "r2scan_rvv10_gap_without_spin_orbit_coupling_eV": 3.2, "spin_orbit_coupling_included": true, "bare_ionisation_energy_eV": 8.62, "bare_electron_affinity_eV": 4.2}, "film": {"formula": "NdMg2", "space_group": "Fd-3m", "lattice_lengths_A": [8.653, 8.653, 8.653], "face": "(110)", "cells_in_the_ending": 1, "outer_planes_before_relaxing": "Mg, Nd₂Mg₂ at 1.5 Å", "note": "The lattice lengths are the unstrained crystal's, and the bare levels the strained film's.", "bare_work_function_eV": 3.64}, "fit": "1 cell of NdMg₂(110) on 1 of ZnGa₂O₄(110), with [1-10] along [1-10], in 49.0 Å² and 122 atoms; the film is strained by −3.8% and −3.8% in the plane and +3.3% along its normal", "values": {"electron_barrier_eV": 0.37, "hole_barrier_eV": 4.05, "work_of_separation_J_per_m2": 3.19, "shortest_distance_across_A": 1.99, "interface_dipole_eV": -0.93}, "standard_errors": {"electron_barrier_eV": 0.2, "hole_barrier_eV": 0.2, "interface_dipole_eV": 0.2}, "definitions": {"electron_barrier_eV": "The substrate's conduction edge less the Fermi level.", "hole_barrier_eV": "The Fermi level less the substrate's valence edge.", "work_of_separation_J_per_m2": "The energy to part the interface into two relaxed slabs, with the film still strained.", "shortest_distance_across_A": "The shortest distance between an atom of the substrate and one of the film.", "interface_dipole_eV": "How far joining raises the film's levels against the substrate's, from where a common vacuum level puts them.", "standard_errors": "Rough allowances for tied endings, a field in a slab, charge in r²SCAN's bands or a semimetal's gap on the k-mesh. They aren't statistical, and leave out the method's own error."}, "search": ["the learned potential PET-MAD, with D3's dispersion, relaxed 32 placings of 3 pairs of endings, and has a work of separation of 3.35 J/m² for this one", "ZnGa₂O₄ ends, before relaxing and in one cell of its face, in GaO₂, Zn₂Ga₂O₄ at 1.6 Å, Ga₂O₄ at 3.1 Å", "NdMg₂ ends, before relaxing and in one cell of its face, in Mg, Nd₂Mg₂ at 1.5 Å", "the potential has no spin, and was given La in place of Nd"], "other_endings": ["in the same DFT with NdMg₂ ending in Nd₂Mg₂, Mg₂ at 1.5 Å, which ranks 0.42 J/m² behind: electron barrier 0.69 eV, hole barrier 3.73 eV, dipole −1.48 eV and work of separation 2.78 J/m² (its joined cell's furthest atom, of O, moved 1.96 Å; less sure, for a rearranged joined cell)", "in the same DFT with NdMg₂ ending in Mg₂, Nd₂Mg₂ at 1.5 Å, which ranks 0.43 J/m² behind: electron barrier 0.62 eV, hole barrier 3.80 eV, dipole −1.19 eV and work of separation 2.76 J/m² (its joined cell's furthest atom, of Ga, moved 1.73 Å; less sure, for a rearranged joined cell)"], "bonding": "shortest distance across 1.99 Å (Mg–O, the film's atom first); contacts within 1.17 times their covalent radii and 0.7 Å of both atoms' shortest: Mg–O 10.2 per nm² at 1.99–2.08 Å, Nd–O 6.1 per nm² at 2.28–2.36 Å, Mg–Ga 2.0 per nm² at 2.98 Å", "structure": {"cell_A": [[5.885, 0.0, 0.0], [0.0, 8.322, 0.0], [0.0, 0.0, 48.0]], "symbols": "O Ga O Zn Zn Ga Ga O O O O O O Ga Ga O O Zn Zn Ga Ga O O O O O O Ga Ga O O Zn Zn Ga Ga O O O O O O Ga Ga O O Zn Zn Ga Ga O O O O O O Ga Ga O O Zn Zn Ga Ga O O O O O O Ga Ga O O Zn Zn Ga Ga O O O O O O Ga Ga O O Zn Zn Ga Ga O O O O O Ga O Mg Nd Nd Mg Mg Mg Mg Nd Nd Mg Mg Mg Mg Nd Nd Mg Mg Mg Mg Nd Nd Mg Mg Mg", "substrate_atoms": 98, "positions_from_the_learned_potential_A": [[2.95, 4.87, 7.35], [2.95, 3.18, 7.77], [2.94, 1.29, 7.73], [2.94, 6.18, 8.74], [5.88, 3.94, 9.35], [1.6, 0.92, 9.13], [4.28, 0.91, 9.13], [4.34, 2.92, 9.1], [4.46, 7.41, 9.05], [1.55, 2.93, 9.1], [1.43, 7.41, 9.05], [2.94, 1.16, 10.5], [0.0, 0.96, 10.24], [0.0, 7.22, 10.31], [2.94, 3.12, 10.58], [2.94, 5.07, 10.61], [0.0, 5.3, 10.62], [5.88, 2.03, 11.95], [2.94, 8.23, 12.02], [4.4, 5.24, 11.96], [1.49, 5.24, 11.96], [1.31, 7.18, 11.95], [1.58, 3.22, 11.98], [4.57, 7.18, 11.95], [4.31, 3.22, 11.98], [0.0, 5.3, 13.29], [2.94, 5.11, 13.29], [2.94, 3.12, 13.43], [0.0, 7.28, 13.43], [0.0, 0.95, 13.56], [2.94, 1.14, 13.56], [2.94, 6.24, 14.9], [0.0, 4.16, 14.9], [1.47, 1.04, 14.9], [4.41, 1.04, 14.9], [4.28, 3.03, 14.9], [4.55, 7.38, 14.9], [1.61, 3.03, 14.9], [1.34, 7.38, 14.9], [2.94, 1.14, 16.24], [0.0, 0.95, 16.24], [0.0, 7.28, 16.37], [2.94, 3.12, 16.37], [2.94, 5.11, 16.5], [0.0, 5.3, 16.5], [0.0, 2.08, 17.84], [2.94, 0.0, 17.84], [4.41, 5.2, 17.84], [1.47, 5.2, 17.84], [1.34, 7.19, 17.84], [1.61, 3.22, 17.84], [4.55, 7.19, 17.84], [4.28, 3.22, 17.84], [0.0, 5.3, 19.18], [2.94, 5.11, 19.18], [2.94, 3.12, 19.31], [0.0, 7.28, 19.31], [0.0, 0.95, 19.45], [2.94, 1.14, 19.45], [2.94, 6.24, 20.78], [0.0, 4.16, 20.78], [1.47, 1.04, 20.78], [4.41, 1.04, 20.78], [4.28, 3.03, 20.78], [4.55, 7.38, 20.78], [1.61, 3.03, 20.78], [1.34, 7.38, 20.78], [2.94, 1.14, 22.12], [0.0, 0.95, 22.12], [0.0, 7.28, 22.25], [2.94, 3.12, 22.25], [2.94, 5.11, 22.39], [0.0, 5.3, 22.39], [5.88, 2.12, 23.67], [2.94, 8.29, 23.66], [4.41, 5.2, 23.71], [1.45, 5.18, 23.7], [1.33, 7.18, 23.75], [1.6, 3.22, 23.72], [4.55, 7.19, 23.69], [4.26, 3.21, 23.78], [5.86, 5.27, 25.09], [2.94, 5.12, 25.05], [2.89, 3.18, 25.21], [5.88, 7.24, 25.15], [0.05, 1.01, 25.38], [2.87, 1.17, 25.32], [2.85, 6.24, 26.6], [5.8, 4.34, 26.91], [1.49, 1.04, 26.68], [4.39, 1.01, 26.45], [4.2, 2.93, 26.79], [4.43, 7.38, 26.41], [1.55, 3.24, 26.63], [1.26, 7.38, 26.67], [4.72, 0.65, 28.32], [2.73, 2.88, 28.19], [2.97, 6.04, 28.61], [2.92, 3.18, 40.65], [2.91, 6.15, 39.05], [5.86, 4.23, 39.14], [1.43, 1.0, 39.14], [4.39, 1.0, 39.14], [5.86, 7.22, 37.58], [2.92, 3.1, 37.56], [5.86, 1.94, 35.97], [2.91, 8.31, 36.0], [4.4, 5.13, 35.97], [1.45, 5.14, 35.97], [2.92, 3.05, 34.38], [5.86, 7.21, 34.38], [2.92, 6.07, 32.89], [5.86, 4.21, 32.76], [1.45, 0.99, 32.76], [4.39, 0.98, 32.74], [5.86, 7.21, 31.24], [2.94, 3.09, 31.18], [0.01, 2.13, 29.56], [2.88, 8.16, 29.55], [4.4, 5.09, 29.58], [1.43, 5.17, 29.54], [5.66, 7.19, 27.97]], "relaxed_positions_A": [[2.95, 4.87, 7.35], [2.95, 3.18, 7.77], [2.94, 1.29, 7.73], [2.94, 6.18, 8.74], [5.88, 3.94, 9.35], [1.6, 0.92, 9.13], [4.28, 0.91, 9.13], [4.34, 2.92, 9.1], [4.46, 7.41, 9.05], [1.55, 2.93, 9.1], [1.43, 7.41, 9.05], [2.94, 1.16, 10.5], [0.0, 0.96, 10.24], [0.0, 7.22, 10.31], [2.94, 3.12, 10.58], [2.94, 5.07, 10.61], [0.0, 5.3, 10.62], [5.88, 2.03, 11.95], [2.94, 8.23, 12.02], [4.4, 5.24, 11.96], [1.49, 5.24, 11.96], [1.31, 7.18, 11.95], [1.58, 3.22, 11.98], [4.57, 7.18, 11.95], [4.31, 3.22, 11.98], [0.0, 5.3, 13.29], [2.94, 5.11, 13.29], [2.94, 3.12, 13.43], [0.0, 7.28, 13.43], [0.0, 0.95, 13.56], [2.94, 1.14, 13.56], [2.94, 6.24, 14.9], [0.0, 4.16, 14.9], [1.47, 1.04, 14.9], [4.41, 1.04, 14.9], [4.28, 3.03, 14.9], [4.55, 7.38, 14.9], [1.61, 3.03, 14.9], [1.34, 7.38, 14.9], [2.94, 1.14, 16.24], [0.0, 0.95, 16.24], [0.0, 7.28, 16.37], [2.94, 3.12, 16.37], [2.94, 5.11, 16.5], [0.0, 5.3, 16.5], [0.0, 2.08, 17.84], [2.94, 0.0, 17.84], [4.41, 5.2, 17.84], [1.47, 5.2, 17.84], [1.34, 7.19, 17.84], [1.61, 3.22, 17.84], [4.55, 7.19, 17.84], [4.28, 3.22, 17.84], [0.0, 5.3, 19.18], [2.94, 5.11, 19.18], [2.94, 3.12, 19.31], [0.0, 7.28, 19.31], [0.0, 0.95, 19.45], [2.94, 1.14, 19.45], [2.94, 6.24, 20.78], [0.0, 4.16, 20.78], [1.47, 1.04, 20.78], [4.41, 1.04, 20.78], [4.28, 3.03, 20.78], [4.55, 7.38, 20.78], [1.61, 3.03, 20.78], [1.34, 7.38, 20.78], [2.94, 1.14, 22.12], [0.0, 0.95, 22.12], [0.0, 7.28, 22.25], [2.94, 3.12, 22.25], [2.94, 5.11, 22.39], [0.0, 5.3, 22.39], [5.88, 2.11, 23.72], [2.93, 8.29, 23.69], [4.41, 5.2, 23.73], [1.45, 5.19, 23.72], [1.33, 7.18, 23.72], [1.6, 3.22, 23.7], [4.55, 7.19, 23.68], [4.25, 3.21, 23.75], [5.86, 5.27, 25.07], [2.93, 5.13, 25.05], [2.88, 3.18, 25.22], [5.87, 7.24, 25.16], [0.04, 1.0, 25.37], [2.89, 1.16, 25.3], [2.87, 6.26, 26.63], [5.82, 4.32, 26.95], [1.51, 1.03, 26.68], [4.39, 1.02, 26.47], [4.15, 2.96, 26.75], [4.45, 7.39, 26.43], [1.52, 3.15, 26.59], [1.26, 7.38, 26.62], [4.73, 0.72, 28.32], [2.74, 2.9, 28.2], [3.0, 6.04, 28.59], [2.96, 3.13, 40.6], [2.95, 6.1, 39.0], [5.9, 4.18, 39.09], [1.47, 0.95, 39.09], [4.44, 0.95, 39.09], [5.9, 7.17, 37.52], [2.96, 3.05, 37.51], [5.9, 1.9, 35.92], [2.95, 8.26, 35.94], [4.44, 5.08, 35.92], [1.49, 5.09, 35.92], [2.96, 3.0, 34.32], [5.9, 7.16, 34.33], [2.96, 6.08, 32.86], [5.87, 4.11, 32.75], [1.49, 0.93, 32.71], [4.44, 0.92, 32.7], [5.9, 7.14, 31.23], [2.98, 3.06, 31.17], [0.12, 2.08, 29.63], [2.96, 8.15, 29.59], [4.43, 5.04, 29.54], [1.45, 5.17, 29.5], [5.7, 7.23, 28.0]], "largest_force_eV_per_A": 0.035}, "notes_on_the_results": {"known_limit": "An outer plane is only partly filled on ZnGa₂O₄(110) (which keeps GaO₂ of a plane of Ga₂O₄). Such a face's bare levels may be far from a real surface's, and so may the line-up where the crystals hardly bond. The crystals have begun to react or mix, which the values include, where atoms have lost at least half of their shortest bonds to their own crystal and are bonded to the other: 2 O of ZnGa₂O₄ (from Ga to Mg) and 1 Ga of ZnGa₂O₄ (from O to Mg). Against measurements of liquid metals on crystals with a gap, this method's works of separation did worse than predicting no change. They are those of ideal, clean faces, and can be many times the measured ones, above all on diamond, SiC and nitrides. Our DFT code often warns that a k-mesh, which is shifted off Γ, lacks the crystal's symmetry. For 107 bulk crystals with that warning, the HSE06 gaps were within 0.1 eV of VASP's. Its effect on the slabs is untested.", "warnings": ["The Fermi level has reached r²SCAN's own conduction band, whose carriers hold it back, so the barriers are less sure. The edges are read just behind the relaxed atoms.", "The joined cell has rearranged, moving an atom of O in ZnGa₂O₄ by 1.9 Å, and another search could end elsewhere."]}, "run_times": ["structure search with the learned potential PET-MAD and D3 (122 atoms): 413 s on 16 vCPUs (AMD EPYC).", "r²SCAN+rVV10 potentials and edges of a bulk crystal in our DFT code (14 atoms): 4 s on 16 vCPUs (AMD EPYC).", "HSE06 band edges of a bulk crystal in our DFT code (14 atoms): 18 s on 16 vCPUs (Intel Xeon).", "r²SCAN+rVV10 relaxation of a slab in our DFT code, 7 runs (24 to 122 atoms): 28 to 647 s each on 16 vCPUs (AMD EPYC, Intel Xeon).", "r²SCAN+rVV10 single point of a slab in our DFT code, 7 runs (24 to 122 atoms): 26 to 426 s each on 16 vCPUs (AMD EPYC, Intel Xeon)."]}